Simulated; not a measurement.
{"reaction": "Mo(N(CH3)2)4 + CH3OH → Mo(N(CH3)2)3(CH3O) + HN(CH3)2", "what": "Protolysis in the gas: the CH3O of CH3OH takes the place of N(CH3)2 on Mo, and that leaves with its H.", "about": "One reaction of two uncharged molecules in the gas. The first is a precursor for atomic layer or chemical vapour deposition, a fragment of one or the product of its earlier exchanges, and the other a co-reactant, etchant, by-product or radical that it may meet. Such reactions run where doses overlap, and are only analogues of those on a surface. The reaction was listed by rule, so the same pair may react faster in another way, and its molecules may never have been made. Each is taken as a monomer, though some, such as BH3 and many of Al's, dimerise. Formulas show which atoms are joined, and no multiple bonds.", "method": {"program": "PySCF 2.15.1, in Gaussian basis sets with density fitting. Elements beyond Kr have scalar-relativistic core potentials, and lighter ones no relativity.", "search": "The learned potential OrbMol-v2 searched each molecule's shapes, conformers and spins. It sought the path from random guesses with the bonds half made, and by drawing the free molecules together, and followed each saddle down on both sides. Isomers of one complex are taken to interconvert freely.", "structures": "The lowest few forms of each molecule and the lowest path's saddles were relaxed in ωB97X-D3(BJ), in def2-TZVP with def2-SVP on C and H. So were that path's intermediates, and the reactants' complex and the deepest one where the potential binds them by over 34 kJ/mol, in one whole spin. That functional also gave the harmonic vibrations (by finite differences), the dipoles, the Mayer bond orders and the Hirshfeld charges, whose free atoms are spherical, spin-restricted Hartree–Fock ones.", "energies": "Single points on those structures in def2-TZVPD, with no counterpoise correction. ωB97M-V is the main method, and each molecule has the spin that is lowest in it. Open shells are unrestricted, and so is a singlet saddle, pair's complex or molecule with a partly filled d shell, where ωB97X-D3(BJ) finds that lower. Those states were tested for stability only in that functional, from which the others start. The d⁰ molecules of Cr, Ru and Os were tested too, unless a doubt says otherwise, but are taken as open shells only where all four functionals prefer that by 8 kJ/mol or more, since exact exchange favours it. Other singlet molecules are restricted and untested. r²SCAN has no exact exchange, and usually puts barriers too low. Spin–orbit coupling is left out, but for the levels of free O, OH and halogen atoms, which are from separate first-order PBE0 runs in our DFT code.", "thermal_terms": "Ideal gases at 1 bar, of rigid rotors with unscaled harmonic vibrations, each in one conformer. The entropy of modes under about 100 cm⁻¹ is damped by Grimme's formula. All the methods share these terms.", "rates": "Transition-state theory from the free reactants over each saddle, with Eckart's tunnelling. That is in series with their meeting, as hard spheres 5 Å across, and with the products' parting, by detailed balance with such a meeting (or for a single product, with its falling apart at kT/h). They're forward rates, in the limit of high pressure, with any complex in a steady state. An error of 10 kJ/mol changes one eightfold at 300 °C. The shared entropies' error can be tenfold too, and isn't in the spread."}, "known_errors": ["Against measurements on small molecules, ωB97M-V missed three of our five marks. Its reaction enthalpies are off by 7 kJ/mol on average (8%) in 27 cases with no transition metal, which passed, and by 20 (24%) in 14 with one, which missed. Its 16 rates of abstraction are off threefold on average, which passed. Its 12 other rates are off twentyfold, and their changes between like cases by 106%, which missed. The worst are its only two of transition metals: Ti(NMe2)4 with NH3 is ten million times too slow, for no known reason, and Fe(CO)4 with H2, which changes spin, 20,000 times too fast. Its 20 activation energies are off by 7 kJ/mol (42%), which missed. In that order CCSD(T), which lacks that Ti case, is off by 6%, 16%, elevenfold, eightfold and 21%. Four more cases have no calculated rate. Nearly all the rates are of silanes and germanes, and none is of Mo, W, Ru, Rh or Ir, nor of an exchange between centres, a silylation, an addition to an oxo or a transfer of O.", "In 47 random cases with a rate, most of them small, a separate search from other random starts gave one over ten times higher in 1 (2%), by 300,000 times, and over ten times lower in 2.", "DFT refines only the potential's lowest saddle for a stage, unless that fails. "], "molecules": {"Mo(N(CH3)2)4": {"spin": "singlet", "reacting_bonds": ["Mo–N 1.93 Å, order 0.96"], "charges_e": ["Mo +0.64"], "dipole_D": 0.0, "symmetry_number": 4}, "CH3OH": {"spin": "singlet", "reacting_bonds": ["H–O 0.96 Å, order 0.98"], "dipole_D": 1.78, "symmetry_number": 1}, "Mo(N(CH3)2)3(CH3O)": {"spin": "singlet", "other_spins_over_it_kJ_mol": {"triplet": {"ωB97M-V": 35.0, "PW6B95-D3(BJ)": 34.3, "PBE0-D3(BJ)": 26.0, "r²SCAN-D4": 19.4}}, "reacting_bonds": ["Mo–O 1.90 Å, order 0.90"], "charges_e": ["Mo +0.67"], "dipole_D": 1.34, "symmetry_number": 1}, "HN(CH3)2": {"spin": "singlet", "reacting_bonds": ["H–N 1.01 Å, order 0.98"], "dipole_D": 1.07, "symmetry_number": 1}}, "reaction_enthalpy_at_298_K_kJ_mol": {"ωB97M-V": -17.4, "PW6B95-D3(BJ)": -16.5, "PBE0-D3(BJ)": -12.5, "r²SCAN-D4": -18.5, "range": "6.0 kJ/mol, 37% of their mean size", "signs": "agree"}, "of_which_zero_point_kJ_mol": 3.3, "reaction_entropy_at_298_K_J_mol_K": 27.2, "ωB97M-V_reaction_free_energy_at_1_bar_kJ_mol": {"100 °C": -27.5, "200 °C": -30.1, "300 °C": -32.6, "400 °C": -35.0}, "paths": [{"whole_spin": "singlet", "tries": 248, "path": "The lowest found. A lower one may exist.", "stages": [{"saddle_between": "the reactants' complex and the products' complex, by descents on the potential, whose saddle is like this one", "imaginary_mode_cm-1": "880i", "enthalpy_over_the_free_reactants_at_298_K_kJ_mol": {"ωB97M-V": 7.7, "PW6B95-D3(BJ)": 13.2, "PBE0-D3(BJ)": 10.6, "r²SCAN-D4": 3.0, "range": "10.2 kJ/mol, 118% of their mean size", "signs": "agree"}, "of_which_zero_point_kJ_mol": -0.8, "entropy_at_298_K_J_mol_K": -172.2, "parting": ["Mo–N 2.12 Å, order 0.67", "H–O 1.23 Å, order 0.47"], "forming": ["Mo–O 2.37 Å, order 0.33", "H–N 1.24 Å, order 0.48"], "charge_on_the_first_reactants_atoms_e": 0.15, "structure_Å": "Mo 0.00 0.00 0.00; C 0.38 -1.50 -2.47; H 1.39 -1.36 -2.08; H 0.36 -1.17 -3.53; H 0.16 -2.59 -2.47; N -0.60 -0.76 -1.68; C -1.95 -1.04 -2.14; H -2.04 -0.79 -3.21; H -2.20 -2.11 -2.03; H -2.67 -0.44 -1.57; C 2.25 1.19 -1.55; H 3.10 0.64 -1.99; H 2.57 2.23 -1.38; H 1.43 1.19 -2.28; N 1.82 0.55 -0.31; C 2.85 0.60 0.71; H 2.48 0.15 1.64; H 3.17 1.64 0.92; H 3.75 0.05 0.39; C 1.27 -2.39 1.14; H 0.86 -3.37 0.84; H 1.97 -2.06 0.36; H 1.84 -2.53 2.07; N 0.21 -1.40 1.31; C -0.76 -1.85 2.30; H -0.24 -2.14 3.23; H -1.46 -1.05 2.54; H -1.33 -2.74 1.96; C -0.55 2.98 -0.31; H 0.49 3.30 -0.49; H -1.13 3.86 0.02; H -0.98 2.62 -1.25; N -0.60 1.91 0.69; C -0.05 2.31 1.98; H 1.01 2.59 1.90; H -0.14 1.47 2.69; H -0.60 3.18 2.39; C -3.37 -0.20 1.20; H -3.27 0.02 2.28; H -4.33 0.23 0.86; H -3.45 -1.30 1.09; O -2.31 0.30 0.44; H -1.69 1.32 0.73"}], "lowest_complexes_found": [{"what": "the products' complex", "enthalpy_over_the_free_reactants_at_298_K_kJ_mol": {"ωB97M-V": -57.6, "PW6B95-D3(BJ)": -53.4, "PBE0-D3(BJ)": -43.3, "r²SCAN-D4": -50.7, "range": "14.3 kJ/mol, 28% of their mean size", "signs": "agree"}, "entropy_at_298_K_J_mol_K": -163.8, "parting": ["Mo–N 2.51 Å, order 0.23", "H–O 2.13 Å, order 0.00"], "forming": ["Mo–O 1.96 Å, order 0.80", "H–N 1.01 Å, order 0.93"], "charge_on_the_first_reactants_atoms_e": 0.15}]}], "rates": {"°C": [100, 200, 300, 400], "log10_rate_constant_cm3_per_molecule_and_s": {"ωB97M-V": [-16.2, -15.8, -15.5, -15.3], "PW6B95-D3(BJ)": [-17.0, -16.5, -16.0, -15.7], "PBE0-D3(BJ)": [-16.6, -16.2, -15.8, -15.5], "r²SCAN-D4": [-15.6, -15.3, -15.1, -14.9], "range": [1.4, 1.2, 0.9, 0.8]}, "ωB97M-V_log10_chance_per_collision": [-6.8, -6.5, -6.3, -6.0], "ωB97M-V_limited_at_300_°C_by": "a saddle", "ωB97M-V_tunnelling_factor_at_the_highest_saddle": [1.7, 1.4, 1.3, 1.2]}, "run_times": ["search over shapes, conformers and spins, with the learned potential OrbMol-v2, 2 runs (33 to 37 atoms): 236 to 288 s each on 16 vCPUs (AMD EPYC).", "ωB97X-D3(BJ) relaxations and vibrations, and single points in four functionals, in PySCF, 2 runs (33 to 37 atoms): 7,897 to 9,004 s each on 16 vCPUs (AMD EPYC, Intel Xeon).", "search over shapes, conformers and spins, with the learned potential OrbMol-v2, 2 runs (6 to 10 atoms): 12 to 25 s each on 4 vCPUs (AMD EPYC).", "ωB97X-D3(BJ) relaxations and vibrations, and single points in four functionals, in PySCF, 2 runs (6 to 10 atoms): 31 to 95 s each on 4 vCPUs (AMD EPYC).", "search for a reaction's path, with the learned potential OrbMol-v2 (43 atoms): 2,900 s on 16 vCPUs (AMD EPYC).", "ωB97X-D3(BJ) saddle search and vibrations, and single points in four functionals, in PySCF (43 atoms): 6,345 s on 32 vCPUs (AMD EPYC).", "ωB97X-D3(BJ) relaxation of a complex, its vibrations, and single points in four functionals, in PySCF (43 atoms): 7,639 s on 32 vCPUs (AMD EPYC).", "search for a reaction's path, with the learned potential OrbMol-v2 (43 atoms): 2,544 s on 32 vCPUs (AMD EPYC)."]}